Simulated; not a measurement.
{"property": "segregation of a dopant, solute or vacancy to a planar fault", "host": "CdTe", "host_structure": "zinc-blende", "fault": "coherent twin boundary on (1 1 1)", "guest": "Cl on a site of Te, at a charge of +1", "series": ["Guests on sites of Te at the coherent twin boundary on (1 1 1) in zinc-blende CdTe"], "definition": "A segregation energy is that of the cell with the guest at a site, less that with it at the reference, 9.0 Å from the fault's middle. A negative one means that the fault binds the guest. The twin is a rotated one, which keeps the crystal's polarity. The cell has a uniform background of opposite charge, and no free carriers. The record is for this charge alone, which needn't be the stable one. The fault is polar: in r²SCAN an electron's potential energy steps by +0.008 eV across it, as the height rises towards the cation face. So a positive guest lies 0.008 eV higher anywhere below the fault, until free carriers screen the step. Its energies are shifted to count from the crystal on the other side, with the repeated cell's own field taken out. Every method takes r²SCAN's step, so they agree more than they otherwise would.", "method": "r²SCAN, with plane waves and PAW, in a fixed periodic cell of 240 sites, in which the faults lie 19 Å apart and the guest 16.1 Å from its images. The learned potential PET-MAD, which knows no charge, relaxed 20 starts, with the guest or its neighbours pushed off each site. r²SCAN relaxed every atom, from each ideal site, shaken and without symmetry. The plane waves faded out smoothly about a cutoff of 390 eV, with Gaussian smearing of 0.01 eV, and energies are taken to zero width. The k-mesh was 2×2×1, shifted off Γ. The DFT code's search for lower electronic states ran on each final structure, and included magnetic ones. HSE06 and PBEsol repeated the main sites as single points on r²SCAN's structures, at 390 and 390 eV. The structures were scaled by 0.990 for PBEsol, which brings the pure host to that functional's own volume. There is no spin–orbit coupling, and no vibration or temperature. Neighbours are listed out to 3.46 Å, or to 1.22 times the nearest one's distance if that is more.", "known_errors": "No segregation energy has been checked against a measurement. Wider or longer cells moved ten guests' energies by 0.003 eV (3%) on average, and at most by 0.019. A search with about three times the starts, and harder shakes, changed one of 32 cases drawn at random by over 0.01 eV: an interstitial H, by 0.08. None of those guests had a lone pair.", "segregation_energy_on_the_site_nearest_the_fault's_middle_eV": {"r2SCAN": -0.013, "HSE06": -0.012, "PBEsol": -0.015}, "agreement": "The methods agree on the sign. They span 0.003, or 22% of their mean size.", "sites": [{"height_ang": 1.42, "segregation_energy_eV": {"r2SCAN": -0.013, "HSE06": -0.012, "PBEsol": -0.015}, "r2SCAN": {"without_the_guest": {"stacking": "hexagonal", "neighbours_ang": "4 Cd at 2.841", "bader_charge_e": -0.62}, "neighbours_ang": "1 Cd at 2.905, 2 Cd at 2.914, 1 Cd at 2.925", "move_off_the_site_ang": 0.0, "bader_charge_e": -0.69, "gap_on_a_mesh_that_misses_the_band_edges_eV": 1.57}}, {"height_ang": -2.37, "segregation_energy_eV": {"r2SCAN": 0.007, "HSE06": 0.008, "PBEsol": 0.008}, "r2SCAN": {"without_the_guest": {"stacking": "cubic", "neighbours_ang": "4 Cd at 2.841", "bader_charge_e": -0.62}, "neighbours_ang": "3 Cd at 2.915, 1 Cd at 2.928", "move_off_the_site_ang": 0.01, "bader_charge_e": -0.7, "gap_on_a_mesh_that_misses_the_band_edges_eV": 1.57}}, {"height_ang": 5.21, "segregation_energy_eV": {"r2SCAN": 0.001}, "r2SCAN": {"without_the_guest": {"stacking": "cubic", "neighbours_ang": "4 Cd at 2.840", "bader_charge_e": -0.62}, "neighbours_ang": "1 Cd at 2.904, 3 Cd at 2.921", "move_off_the_site_ang": 0.0, "bader_charge_e": -0.69, "gap_on_a_mesh_that_misses_the_band_edges_eV": 1.57}}, {"height_ang": -6.16, "segregation_energy_eV": {"r2SCAN": 0.008}, "r2SCAN": {"without_the_guest": {"stacking": "cubic", "neighbours_ang": "4 Cd at 2.840", "bader_charge_e": -0.62}, "neighbours_ang": "1 Cd at 2.908, 1 Cd at 2.914, 1 Cd at 2.919, 1 Cd at 2.924", "move_off_the_site_ang": 0.0, "bader_charge_e": -0.69, "gap_on_a_mesh_that_misses_the_band_edges_eV": 1.56}}, {"height_ang": 8.99, "role": "the reference", "stands_at_eV": 0.0, "r2SCAN": {"without_the_guest": {"stacking": "cubic", "neighbours_ang": "4 Cd at 2.840", "bader_charge_e": -0.62}, "neighbours_ang": "1 Cd at 2.907, 1 Cd at 2.912, 1 Cd at 2.919, 1 Cd at 2.929", "move_off_the_site_ang": 0.01, "bader_charge_e": -0.69, "gap_on_a_mesh_that_misses_the_band_edges_eV": 1.57}}], "clean_fault_r2SCAN": {"energy_mJ_per_m2": 4.6, "expansion_along_the_normal_ang": 0.01, "volume_for_each_site_ang3": 35.27}, "perfect_crystal_r2SCAN": {"space_group": "F-43m (216)", "unstrained_cell_to_which_the_indices_refer": {"a_ang": 6.558, "b_ang": 6.558, "c_ang": 6.558, "alpha": 90.0, "beta": 90.0, "gamma": 90.0}, "bulk_modulus_at_fixed_shape_and_sites_GPa": 40, "unstrained_gap_eV": 1.17}, "structures_r2SCAN": {"about": "The atoms are those nearest the guest, in Å from it, with z along the fault's normal.", "cell_ang": [[13.911, -8.031, 0.0], [0.0, 16.063, 0.0], [0.0, 0.0, 37.88]], "at_a_height_of_1.42_ang": ["Cl 0.000 0.000 0.000", "Cd -2.375 1.370 0.959", "Cd 2.383 1.373 0.960", "Cd 0.002 -0.002 -2.915", "Cd 0.001 -2.762 0.963", "Te -2.279 1.313 3.761", "Te 2.282 1.313 3.762", "Te 0.002 -2.636 3.763", "Te -2.321 1.337 -3.742", "Te -2.273 4.003 -0.019", "Te 2.324 1.337 -3.742", "Te -4.604 -0.036 -0.019", "Te 2.276 4.003 -0.019", "Te 0.002 -2.684 -3.742", "Te 4.608 -0.036 -0.019", "Te -2.332 -3.977 -0.019", "Te 2.335 -3.977 -0.019"], "at_the_reference": ["Cl 0.000 0.000 0.000", "Cd -2.374 1.371 0.968", "Cd 0.001 -0.002 -2.912", "Cd 2.385 1.374 0.971", "Cd 0.002 -2.763 0.973", "Te -2.276 1.312 3.768", "Te 2.284 1.312 3.770", "Te 0.005 -2.637 3.771", "Te 0.001 2.676 -3.743", "Te -2.319 -1.342 -3.743", "Te 2.321 -1.341 -3.743", "Te -4.603 -0.028 -0.020", "Te -2.279 3.999 -0.021", "Te 2.283 4.000 -0.021", "Te 4.609 -0.028 -0.020", "Te -2.324 -3.981 -0.021", "Te 2.329 -3.981 -0.021"]}, "run_times": ["r²SCAN relaxation of the perfect crystal, in the DFT code (2 atoms): 9 s on 8 vCPUs (AMD EPYC).", "r²SCAN relaxation of a fault, with single points of it and of the perfect crystal, in the DFT code, 2 runs (20 to 36 atoms): 92 to 257 s each on 16 vCPUs (AMD EPYC).", "a search of a guest's sites and forms on the learned potential PET-MAD (240 atoms): 86 s on 16 vCPUs (AMD EPYC).", "r²SCAN runs of the wide cell without a guest, in the DFT code, 2 runs (240 atoms): 178 to 356 s each on 16 vCPUs (AMD EPYC, Intel Xeon).", "r²SCAN relaxation and single point of a guest at one site, in the DFT code, 4 runs (240 atoms): 36 to 39 s each on one H100.", "r²SCAN relaxation and single point of a guest at one site, in the DFT code (240 atoms): 557 s on 32 vCPUs (AMD EPYC).", "HSE06 single points on r²SCAN's structures, in the DFT code (240 atoms): 228 s on one H100.", "PBEsol search for the perfect crystal's volume, in the DFT code (2 atoms): 4 s on 8 vCPUs (AMD EPYC).", "PBEsol single points on r²SCAN's structures, in the DFT code, 3 runs (240 atoms): 18 to 19 s each on one H100."]}